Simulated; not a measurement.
{"series": "The (111) films of CoSi2 (fluorite) with both faces ending in Si that, as cut, lies 0.77 Å above the next layer, of Co, with O on the upper face", "what_changes": "the thickness", "about": "These values are gathered from the members' own records, and the series may have further members that aren't given here. A pair of members is compared in the methods that have both. The methods disagree on it if two put it in opposite orders, each by more than any stated margin, and it's otherwise too close to tell if one is within that margin. Signs are counted likewise. A percentage is null where the mean size is within the margin. Agreement between methods doesn't show that they're right.", "quantities": [{"quantity": "the ballistic conductance per area along [10-1], in 1/(fΩ m²)", "methods_and_checks": [{"for": ["0.61 nm, of Co2OSi4", "1.23 nm, of Co4OSi8", "3.07 nm, of Co10OSi20"], "about": "Plane-wave DFT in VASP, for perfect, free-standing cuts through the crystal, relaxed in r²SCAN, and scaled to each other method's lattice. The cover has one atom in each repeat of the bare film, or 8.2 per nm². It's perfectly ordered, so it changes the bands but scatters nothing. Its atoms lie 3.8 Å apart, in rows that are 3.3 Å apart and run at 60° to [10-1] and 30° to [1-21]. Sizes are nominal. The ballistic conductance counts the open channels at 300 K, and isn't a resistivity. It hasn't been checked against measurements."}, {"for": ["1.84 nm, of Co6OSi12"], "about": "Plane-wave DFT in VASP, for perfect, free-standing cuts through the crystal, relaxed in r²SCAN, and scaled to each other method's lattice. The cover has one atom in each repeat of the bare film, or 8.2 per nm². It's perfectly ordered, so it changes the bands but scatters nothing. Its atoms lie 3.8 Å apart, in rows that are 3.3 Å apart and run at 0° to [10-1] and 90° to [1-21]. Sizes are nominal. The ballistic conductance counts the open channels at 300 K, and isn't a resistivity. It hasn't been checked against measurements."}], "members": [{"member": "0.61 nm, of Co2OSi4", "r²SCAN": 0.757, "PBEsol": 0.756, "RPBE": 0.741}, {"member": "1.23 nm, of Co4OSi8", "r²SCAN": 0.827, "PBEsol": 0.823, "RPBE": 0.8}, {"member": "1.84 nm, of Co6OSi12", "r²SCAN": 0.724, "PBEsol": 0.704, "RPBE": 0.691}, {"member": "3.07 nm, of Co10OSi20", "r²SCAN": 0.747, "PBEsol": 0.746, "RPBE": 0.724}], "agreement": {"margin": 0.02, "all methods": {"on_each_member's_sign": {"agree": 4, "disagree": 0}, "on_each_pair's_order": {"agree": 5, "disagree": 0, "too_close_to_tell": 1}}, "PBEsol against r²SCAN": {"on_each_member's_sign": {"agree": 4, "disagree": 0}, "on_each_pair's_order": {"agree": 5, "disagree": 0, "too_close_to_tell": 1}, "mean_difference": -0.0065, "mean_absolute_difference_as_percent_of_the_mean_size": 0.9, "mean_absolute_difference_in_changes_between_members_as_percent_of_their_mean_size": 18.8}, "RPBE against r²SCAN": {"on_each_member's_sign": {"agree": 4, "disagree": 0}, "on_each_pair's_order": {"agree": 5, "disagree": 0, "too_close_to_tell": 1}, "mean_difference": -0.0247, "mean_absolute_difference_as_percent_of_the_mean_size": 3.2, "mean_absolute_difference_in_changes_between_members_as_percent_of_their_mean_size": 17.2}}}, {"quantity": "the ballistic conductance per area along [1-21], in 1/(fΩ m²)", "methods_and_checks": [{"for": ["0.61 nm, of Co2OSi4", "1.23 nm, of Co4OSi8", "3.07 nm, of Co10OSi20"], "about": "Plane-wave DFT in VASP, for perfect, free-standing cuts through the crystal, relaxed in r²SCAN, and scaled to each other method's lattice. The cover has one atom in each repeat of the bare film, or 8.2 per nm². It's perfectly ordered, so it changes the bands but scatters nothing. Its atoms lie 3.8 Å apart, in rows that are 3.3 Å apart and run at 60° to [10-1] and 30° to [1-21]. Sizes are nominal. The ballistic conductance counts the open channels at 300 K, and isn't a resistivity. It hasn't been checked against measurements."}, {"for": ["1.84 nm, of Co6OSi12"], "about": "Plane-wave DFT in VASP, for perfect, free-standing cuts through the crystal, relaxed in r²SCAN, and scaled to each other method's lattice. The cover has one atom in each repeat of the bare film, or 8.2 per nm². It's perfectly ordered, so it changes the bands but scatters nothing. Its atoms lie 3.8 Å apart, in rows that are 3.3 Å apart and run at 0° to [10-1] and 90° to [1-21]. Sizes are nominal. The ballistic conductance counts the open channels at 300 K, and isn't a resistivity. It hasn't been checked against measurements."}], "members": [{"member": "0.61 nm, of Co2OSi4", "r²SCAN": 0.888, "PBEsol": 0.886, "RPBE": 0.866}, {"member": "1.23 nm, of Co4OSi8", "r²SCAN": 0.711, "PBEsol": 0.7, "RPBE": 0.681}, {"member": "1.84 nm, of Co6OSi12", "r²SCAN": 0.755, "PBEsol": 0.737, "RPBE": 0.722}, {"member": "3.07 nm, of Co10OSi20", "r²SCAN": 0.709, "PBEsol": 0.71, "RPBE": 0.687}], "agreement": {"margin": 0.02, "all methods": {"on_each_member's_sign": {"agree": 4, "disagree": 0}, "on_each_pair's_order": {"agree": 5, "disagree": 0, "too_close_to_tell": 1}}, "PBEsol against r²SCAN": {"on_each_member's_sign": {"agree": 4, "disagree": 0}, "on_each_pair's_order": {"agree": 5, "disagree": 0, "too_close_to_tell": 1}, "mean_difference": -0.0075, "mean_absolute_difference_as_percent_of_the_mean_size": 1.0, "mean_absolute_difference_in_changes_between_members_as_percent_of_their_mean_size": 11.4}, "RPBE against r²SCAN": {"on_each_member's_sign": {"agree": 4, "disagree": 0}, "on_each_pair's_order": {"agree": 5, "disagree": 0, "too_close_to_tell": 1}, "mean_difference": -0.0267, "mean_absolute_difference_as_percent_of_the_mean_size": 3.5, "mean_absolute_difference_in_changes_between_members_as_percent_of_their_mean_size": 7.1}}}, {"quantity": "the adsorption energy over half a molecule, in eV", "methods_and_checks": [{"for": ["0.61 nm, of Co2OSi4", "1.23 nm, of Co4OSi8", "3.07 nm, of Co10OSi20"], "about": "Plane-wave DFT in VASP, for perfect, free-standing cuts through the crystal, relaxed in r²SCAN, and scaled to each other method's lattice. The cover has one atom in each repeat of the bare film, or 8.2 per nm². It's perfectly ordered, so it changes the bands but scatters nothing. Its atoms lie 3.8 Å apart, in rows that are 3.3 Å apart and run at 60° to [10-1] and 30° to [1-21]. Sizes are nominal. The ballistic conductance counts the open channels at 300 K, and isn't a resistivity. It hasn't been checked against measurements."}, {"for": ["1.84 nm, of Co6OSi12"], "about": "Plane-wave DFT in VASP, for perfect, free-standing cuts through the crystal, relaxed in r²SCAN, and scaled to each other method's lattice. The cover has one atom in each repeat of the bare film, or 8.2 per nm². It's perfectly ordered, so it changes the bands but scatters nothing. Its atoms lie 3.8 Å apart, in rows that are 3.3 Å apart and run at 0° to [10-1] and 90° to [1-21]. Sizes are nominal. The ballistic conductance counts the open channels at 300 K, and isn't a resistivity. It hasn't been checked against measurements."}], "members": [{"member": "0.61 nm, of Co2OSi4", "r²SCAN": -2.48, "PBEsol": -2.46, "RPBE": -2.14}, {"member": "1.23 nm, of Co4OSi8", "r²SCAN": -2.57, "PBEsol": -2.55, "RPBE": -2.22}, {"member": "1.84 nm, of Co6OSi12", "r²SCAN": -2.57, "PBEsol": -2.54, "RPBE": -2.22}, {"member": "3.07 nm, of Co10OSi20", "r²SCAN": -2.56, "PBEsol": -2.54, "RPBE": -2.21}], "agreement": {"margin": 0.03, "all methods": {"on_each_member's_sign": {"agree": 4, "disagree": 0}, "on_each_pair's_order": {"agree": 3, "disagree": 0, "too_close_to_tell": 3}}, "PBEsol against r²SCAN": {"on_each_member's_sign": {"agree": 4, "disagree": 0}, "on_each_pair's_order": {"agree": 3, "disagree": 0, "too_close_to_tell": 3}, "mean_difference": 0.0225, "mean_absolute_difference_as_percent_of_the_mean_size": 0.9, "mean_absolute_difference_in_changes_between_members_as_percent_of_their_mean_size": 10.7}, "RPBE against r²SCAN": {"on_each_member's_sign": {"agree": 4, "disagree": 0}, "on_each_pair's_order": {"agree": 3, "disagree": 0, "too_close_to_tell": 3}, "mean_difference": 0.347, "mean_absolute_difference_as_percent_of_the_mean_size": 13.7, "mean_absolute_difference_in_changes_between_members_as_percent_of_their_mean_size": 10.7}}}]}